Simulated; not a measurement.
{"material": "P6₃/mmc Ti₃Al(0001) on P-3m1 SrMg₂As₂(0001)", "family": "metals on semiconductors and insulators", "design": {"substrate": "SrMg2As2", "film": "Ti3Al", "fit": 1}, "method": "One abrupt interface between two stoichiometric slabs in vacuum, at 0 K, with the film strained to the substrate. Each crystal was relaxed beforehand in r²SCAN+rVV10 in VASP. The learned potential PET-MAD ranked its faces and endings, and with D3 chose the arrangement, and but for a ferromagnet set the film's thinning and inner displacements and each slab's far face, which DFT holds as they are. r²SCAN+rVV10 in our DFT code (PAW, 480 eV, dipole correction) relaxed up to 6 Å on each side of the interface, and the same atoms of each slab alone, for up to three pairs of endings. The values are those of the pair with the highest work of separation less what its two cuts cost in the potential. Band edges are those of the unstrained bulk crystals in HSE06, plus any spin–orbit shift from r²SCAN in VASP, lined up by the atoms' potentials in each slab's middle, and followed to the interface along any field there.", "check_against_measurements": {"summary": "The barriers were compared with published measurements on 249 pairs, whatever face was measured and with a pair's two barriers related by its measured gap, and were 0.45 eV off for electrons and 0.53 for holes (root mean square), with the largest misses on wide gaps. Their differences between two substrates under one metal beat predicting none, though for electrons only narrowly without the gaps of over 5 eV, but those between two metals on one substrate didn't: they were 0.44 eV off against 0.38, though 70% of those measured at 0.2 eV or more had the right sign. The works were compared with those of 62 pairs, mostly from liquid drops on ceramics or glass and then raised by 28% (the median by which the solid metals' calculated surface energies exceed their liquids' measured surface tensions), and were 0.76 J/m² too high on average, most of all on nitrides, SiC and diamond, and their differences were worse than predicting none (1.04 against 0.54 J/m²). The dipole is unchecked. Where two metals' barriers were calculated to differ by 0.65 eV or more, the measured difference was typically a third of that, so a ranking of metals is the calculation's, and may not hold in real contacts. The 25 electron barriers that were calculated at 0.6 eV or less, with 1.5 eV or more for holes, were 0.5 eV too low on average. About a fifth of the library was added after this comparison: most of its magnets, ordered alloys and semimetals, every crystal of over 24 atoms, and those with Pr, Nd or a noble gas. Eleven electron barriers with those metals, seven of them Cr's, were then 0.77 eV off, or 0.43 without Cr on BN, which was 2.2 eV too low. Three more were stopped unfinished.", "properties": {"electron barrier": {"bar": "missed, with an error in a change of substrate of 0.63 eV, against a bar of 0.40 and 1.31 for predicting no change", "least_change_taken_as_resolved": "0.65 eV"}, "hole barrier": {"bar": "missed, with an error in a change of substrate of 0.80 eV, against a bar of 0.40 and 1.71 for predicting no change", "least_change_taken_as_resolved": "0.8 eV"}}, "failed": {"a barrier's change between two metals on one substrate": "an error of 0.44 eV, against a bar of 0.40 and 0.38 for predicting no change", "work of separation": "an error in a change of 1.04 J/m², against a bar of 0.45 and 0.54 for predicting no change"}}, "known_limit": "Against measurements of liquid metals on crystals with a gap, this method's works of separation did worse than predicting no change. They are those of ideal, clean faces, and can be many times the measured ones, above all on diamond, SiC and nitrides.", "warnings": ["Nothing tests whether the two crystals would react, or whether this interface could be grown. Other faces, endings or oxygen contents can give very different values."], "substrate": {"formula": "SrMg2As2", "space_group": "P-3m1", "lattice_lengths_A": [4.402, 4.402, 7.389], "face": "(0001)", "cells_in_the_ending": 1, "outer_planes_before_relaxing": "Mg, As at 0.8 Å, Sr at 2.7 Å", "hse06_gap_eV": 1.86, "spin_orbit_coupling_included": true, "bare_ionisation_energy_eV": 4.18, "bare_electron_affinity_eV": 2.33}, "film": {"formula": "Ti3Al", "space_group": "P6_3/mmc", "lattice_lengths_A": [5.74, 5.74, 4.624], "face": "(0001)", "cells_in_the_ending": 1, "outer_planes_before_relaxing": "Ti₃Al, Ti₃Al at 2.3 Å", "bare_work_function_eV": 4.32}, "fit": "4 cells of Ti₃Al(0001) on 7 of SrMg₂As₂(0001), with [2-1-10] along [5-4-10], in 117.5 Å² and 185 atoms; the film is strained by +1.4% and +1.4% in the plane and −0.7% along its normal", "values": {"electron_barrier_eV": 0.35, "hole_barrier_eV": 1.5, "work_of_separation_J_per_m2": 1.56, "shortest_distance_across_A": 2.63, "interface_dipole_eV": 1.64}, "standard_errors": {}, "definitions": {"electron_barrier_eV": "The substrate's conduction edge less the Fermi level.", "hole_barrier_eV": "The Fermi level less the substrate's valence edge.", "work_of_separation_J_per_m2": "The energy to part the interface into two relaxed slabs, with the film still strained.", "shortest_distance_across_A": "The shortest distance between an atom of the substrate and one of the film.", "interface_dipole_eV": "How far joining raises the film's levels against the substrate's, from where a common vacuum level puts them."}, "search": ["the learned potential PET-MAD, with D3's dispersion, relaxed 32 placings, and has a work of separation of 1.64 J/m² for this one", "SrMg₂As₂ ends, before relaxing and in one cell of its face, in Mg, As at 0.8 Å, Sr at 2.7 Å", "Ti₃Al ends, before relaxing and in one cell of its face, in Ti₃Al, Ti₃Al at 2.3 Å"], "other_endings": [], "bonding": "shortest distance across 2.63 Å (Al–Mg, the film's atom first); contacts within 1.17 times their covalent radii and 0.7 Å of both atoms' shortest: Al–Mg 3.4 per nm² at 2.63–2.87 Å, Ti–As 8.5 per nm² at 2.75–3.15 Å, Ti–Mg 15.3 per nm² at 2.77–3.33 Å", "structure": {"cell_A": [[-2.201, 11.437, 0.0], [-8.804, -7.624, 0.0], [0.0, 0.0, 44.8]], "symbols": "Mg As Sr As Mg Mg As Sr As Mg Mg As Sr As Mg Mg As Sr As Mg Mg As Sr As Mg Mg As Sr As Mg Mg As Sr As Mg Mg As Sr As Mg Mg As Sr As Mg Mg As Sr As Mg Mg As Sr As Mg Mg As Sr As Mg Mg As Sr As Mg Mg As Sr As Mg Mg As Sr As Mg Mg As Sr As Mg Mg As Sr As Mg Mg As Sr As Mg Mg As Sr As Mg Mg As Sr As Mg Mg As Sr As Mg Ti Ti Ti Al Ti Ti Ti Al Ti Ti Ti Al Ti Ti Ti Al Ti Ti Ti Al Ti Ti Ti Al Ti Ti Ti Al Ti Ti Ti Al Ti Ti Ti Al Ti Ti Ti Al Ti Ti Ti Al Ti Ti Ti Al Ti Ti Ti Al Ti Ti Ti Al Ti Ti Ti Al Ti Ti Ti Al Ti Ti Ti Al Ti Ti Ti Al Ti Ti Ti Al Ti Ti Ti Al", "substrate_atoms": 105, "positions_from_the_learned_potential_A": [[-4.41, -2.54, 6.62], [-6.61, -1.27, 7.21], [-6.6, -3.81, 9.22], [-4.4, -2.54, 11.14], [-6.6, -1.27, 11.94], [-4.4, -2.54, 13.84], [-6.6, -1.27, 14.65], [-6.6, -3.81, 16.59], [-4.4, -2.54, 18.52], [-6.6, -1.27, 19.33], [-4.4, -2.54, 21.23], [-6.58, -1.29, 22.09], [-6.61, -3.84, 24.06], [-4.4, -2.63, 25.84], [-6.26, -1.01, 26.71], [-6.61, 1.27, 6.62], [-8.81, 2.54, 7.21], [-8.8, 0.0, 9.22], [-6.6, 1.27, 11.14], [-8.8, 2.54, 11.94], [-6.6, 1.27, 13.84], [-8.8, 2.54, 14.65], [-8.8, 0.0, 16.59], [-6.6, 1.27, 18.52], [-8.8, 2.54, 19.33], [-6.6, 1.27, 21.23], [-8.79, 2.56, 22.06], [-8.69, 0.01, 23.93], [-6.74, 1.63, 26.41], [-9.32, 2.36, 26.59], [-2.21, 1.27, 6.62], [-4.4, 2.54, 7.21], [-4.4, 0.0, 9.22], [-2.2, 1.27, 11.14], [-4.4, 2.54, 11.94], [-2.2, 1.27, 13.84], [-4.4, 2.54, 14.65], [-4.4, 0.0, 16.59], [-2.2, 1.27, 18.52], [-4.4, 2.54, 19.33], [-2.2, 1.27, 21.23], [-4.4, 2.52, 22.11], [-4.29, -0.09, 23.95], [-2.1, 0.81, 26.7], [-4.22, 2.52, 26.63], [-4.41, 5.09, 6.62], [-6.61, 6.36, 7.21], [-6.6, 3.82, 9.22], [-4.4, 5.08, 11.14], [-6.6, 6.35, 11.94], [-4.4, 5.08, 13.84], [-6.6, 6.35, 14.65], [-6.6, 3.81, 16.59], [-4.4, 5.08, 18.52], [-6.6, 6.35, 19.33], [-4.4, 5.08, 21.23], [-6.66, 6.33, 22.05], [-6.62, 3.78, 24.03], [-4.28, 5.02, 25.84], [-6.46, 6.3, 26.63], [-8.81, 5.09, 6.62], [-8.81, -5.08, 7.21], [-8.8, -7.62, 9.22], [-8.8, 5.08, 11.14], [-8.8, -5.08, 11.94], [-8.8, 5.08, 13.84], [-8.8, -5.08, 14.65], [0.0, 0.0, 16.59], [-8.8, 5.08, 18.52], [-8.8, -5.08, 19.33], [-8.8, 5.08, 21.23], [-8.81, -5.06, 22.1], [-0.07, 0.11, 23.98], [-9.02, 5.15, 26.49], [-9.09, -4.85, 26.61], [-8.81, -2.54, 6.62], [-2.2, 6.36, 7.21], [-2.2, 3.82, 9.22], [-8.8, -2.54, 11.14], [-2.2, 6.35, 11.94], [-8.8, -2.54, 13.84], [-2.2, 6.35, 14.65], [-2.2, 3.81, 16.59], [-8.8, -2.54, 18.52], [-2.2, 6.35, 19.33], [-8.8, -2.54, 21.23], [-2.18, 6.34, 22.01], [-2.24, 3.92, 23.83], [-8.75, -2.12, 26.88], [-2.41, 6.78, 26.59], [-2.21, 8.9, 6.62], [-2.2, -1.27, 7.21], [-4.4, 7.63, 9.22], [-2.2, 8.9, 11.14], [-2.2, -1.27, 11.94], [-2.2, 8.9, 13.84], [-2.2, -1.27, 14.65], [-4.4, 7.62, 16.59], [-2.2, 8.9, 18.52], [-2.2, -1.27, 19.33], [-2.2, 8.9, 21.23], [-2.21, -1.25, 22.02], [-4.48, 7.54, 23.77], [-2.24, 8.85, 25.11], [-4.16, 9.53, 26.66], [-9.91, -0.9, 38.07], [-7.85, 0.88, 38.08], [-7.33, -1.79, 38.08], [-10.56, 1.94, 38.18], [-8.93, 2.25, 35.88], [-2.29, 8.0, 35.88], [-2.84, 10.82, 35.87], [-8.36, -0.6, 35.81], [-9.97, -0.91, 33.55], [-7.82, 0.96, 33.55], [-7.28, -1.84, 33.55], [-10.56, 1.94, 33.55], [-8.88, 2.25, 31.23], [-2.28, 8.02, 31.29], [-2.77, 10.82, 31.24], [-8.34, -0.61, 31.29], [-9.94, -0.97, 29.1], [-7.76, 0.85, 28.9], [-7.25, -1.94, 29.15], [-10.56, 1.85, 29.01], [-8.81, -6.62, 38.07], [-6.75, -4.84, 38.08], [-8.43, 3.93, 38.08], [-9.46, -3.78, 38.18], [-7.83, -3.46, 35.88], [-1.19, 2.28, 35.88], [-1.73, 5.1, 35.87], [-9.46, 5.12, 35.81], [-8.87, -6.63, 33.55], [-6.72, -4.76, 33.55], [-8.38, 3.87, 33.55], [-9.46, -3.78, 33.55], [-7.86, -3.51, 31.26], [-1.17, 2.18, 31.26], [-1.76, 5.03, 31.2], [-9.44, 5.11, 31.2], [-8.79, -6.71, 28.84], [-6.68, -4.82, 28.85], [-8.35, 3.9, 28.89], [-9.45, -3.83, 29.07], [-5.51, 2.91, 38.07], [-3.45, 4.69, 38.08], [-2.93, 2.02, 38.08], [-6.16, 5.75, 38.18], [-4.53, 6.07, 35.88], [-6.7, 4.19, 35.88], [-7.24, 7.01, 35.87], [-3.95, 3.21, 35.81], [-5.57, 2.9, 33.55], [-3.41, 4.77, 33.55], [-2.88, 1.97, 33.55], [-6.16, 5.75, 33.55], [-4.49, 6.03, 31.28], [-6.73, 4.2, 31.29], [-5.06, -4.37, 31.26], [-3.96, 3.23, 31.24], [-5.63, 2.84, 29.06], [-3.55, 4.76, 28.69], [-2.84, 2.01, 29.04], [-6.15, 5.79, 29.19], [-4.4, -2.81, 38.07], [-2.35, -1.03, 38.08], [-4.03, 7.74, 38.08], [-5.06, 0.03, 38.18], [-3.43, 0.35, 35.88], [-5.6, -1.53, 35.88], [-6.14, 1.29, 35.87], [-5.06, 8.93, 35.81], [-4.47, -2.81, 33.55], [-2.31, -0.95, 33.55], [-3.98, 7.69, 33.55], [-5.05, 0.04, 33.55], [-3.46, 0.39, 31.3], [-5.54, -1.54, 31.29], [-6.14, 1.26, 31.24], [-5.07, 8.92, 31.28], [-4.38, -2.74, 28.68], [-2.3, -0.84, 29.18], [-3.95, 7.66, 29.15], [-5.02, 0.01, 29.04]], "relaxed_positions_A": [[-4.41, -2.54, 6.62], [-6.61, -1.27, 7.21], [-6.6, -3.81, 9.22], [-4.4, -2.54, 11.14], [-6.6, -1.27, 11.94], [-4.4, -2.54, 13.84], [-6.6, -1.27, 14.65], [-6.6, -3.81, 16.59], [-4.4, -2.54, 18.52], [-6.6, -1.27, 19.33], [-4.4, -2.54, 21.23], [-6.58, -1.29, 22.07], [-6.59, -3.83, 24.1], [-4.35, -2.65, 25.92], [-6.26, -1.05, 26.71], [-6.61, 1.27, 6.62], [-8.81, 2.54, 7.21], [-8.8, 0.0, 9.22], [-6.6, 1.27, 11.14], [-8.8, 2.54, 11.94], [-6.6, 1.27, 13.84], [-8.8, 2.54, 14.65], [-8.8, 0.0, 16.59], [-6.6, 1.27, 18.52], [-8.8, 2.54, 19.33], [-6.6, 1.27, 21.23], [-8.79, 2.56, 22.03], [-8.68, 0.01, 23.95], [-6.7, 1.48, 26.17], [-9.2, 2.35, 26.6], [-2.21, 1.27, 6.62], [-4.4, 2.54, 7.21], [-4.4, 0.0, 9.22], [-2.2, 1.27, 11.14], [-4.4, 2.54, 11.94], [-2.2, 1.27, 13.84], [-4.4, 2.54, 14.65], [-4.4, 0.0, 16.59], [-2.2, 1.27, 18.52], [-4.4, 2.54, 19.33], [-2.2, 1.27, 21.23], [-4.4, 2.53, 22.07], [-4.31, -0.06, 24.02], [-2.13, 0.93, 26.52], [-4.3, 2.52, 26.6], [-4.41, 5.09, 6.62], [-6.61, 6.36, 7.21], [-6.6, 3.82, 9.22], [-4.4, 5.08, 11.14], [-6.6, 6.35, 11.94], [-4.4, 5.08, 13.84], [-6.6, 6.35, 14.65], [-6.6, 3.81, 16.59], [-4.4, 5.08, 18.52], [-6.6, 6.35, 19.33], [-4.4, 5.08, 21.23], [-6.65, 6.34, 22.04], [-6.61, 3.79, 24.03], [-4.27, 5.02, 25.81], [-6.46, 6.25, 26.68], [-8.81, 5.09, 6.62], [-8.81, -5.08, 7.21], [-8.8, -7.62, 9.22], [-8.8, 5.08, 11.14], [-8.8, -5.08, 11.94], [-8.8, 5.08, 13.84], [-8.8, -5.08, 14.65], [0.0, 0.0, 16.59], [-8.8, 5.08, 18.52], [-8.8, -5.08, 19.33], [-8.8, 5.08, 21.23], [-8.8, -5.06, 22.06], [-0.06, 0.12, 23.99], [-8.99, 5.12, 26.49], [-9.04, -4.84, 26.6], [-8.81, -2.54, 6.62], [-2.2, 6.36, 7.21], [-2.2, 3.82, 9.22], [-8.8, -2.54, 11.14], [-2.2, 6.35, 11.94], [-8.8, -2.54, 13.84], [-2.2, 6.35, 14.65], [-2.2, 3.81, 16.59], [-8.8, -2.54, 18.52], [-2.2, 6.35, 19.33], [-8.8, -2.54, 21.23], [-2.18, 6.34, 22.0], [-2.23, 3.87, 23.87], [-8.74, -2.1, 26.89], [-2.4, 6.78, 26.61], [-2.21, 8.9, 6.62], [-2.2, -1.27, 7.21], [-4.4, 7.63, 9.22], [-2.2, 8.9, 11.14], [-2.2, -1.27, 11.94], [-2.2, 8.9, 13.84], [-2.2, -1.27, 14.65], [-4.4, 7.62, 16.59], [-2.2, 8.9, 18.52], [-2.2, -1.27, 19.33], [-2.2, 8.9, 21.23], [-2.21, -1.25, 22.0], [-4.47, 7.56, 23.81], [-2.22, 8.88, 25.14], [-4.11, 9.66, 26.69], [-9.92, -0.91, 38.09], [-7.86, 0.88, 38.09], [-7.34, -1.79, 38.09], [-10.57, 1.93, 38.19], [-8.94, 2.25, 35.89], [-2.3, 8.0, 35.89], [-2.84, 10.82, 35.89], [-8.37, -0.6, 35.83], [-9.98, -0.91, 33.56], [-7.82, 0.95, 33.56], [-7.29, -1.85, 33.56], [-10.57, 1.94, 33.56], [-8.89, 2.22, 31.25], [-2.31, 8.02, 31.29], [-2.74, 10.83, 31.25], [-8.35, -0.6, 31.3], [-9.97, -0.93, 29.13], [-7.76, 0.85, 28.89], [-7.21, -1.94, 29.18], [-10.57, 1.87, 28.99], [-8.82, -6.62, 38.09], [-6.76, -4.84, 38.09], [-8.44, 3.93, 38.09], [-9.47, -3.78, 38.19], [-7.84, -3.47, 35.89], [-1.2, 2.28, 35.89], [-1.74, 5.1, 35.89], [-9.47, 5.11, 35.83], [-8.88, -6.63, 33.56], [-6.72, -4.77, 33.56], [-8.39, 3.87, 33.56], [-9.47, -3.78, 33.56], [-7.88, -3.52, 31.26], [-1.18, 2.16, 31.24], [-1.79, 5.04, 31.21], [-9.45, 5.12, 31.24], [-8.83, -6.67, 28.87], [-6.73, -4.81, 28.86], [-8.4, 3.89, 28.97], [-9.48, -3.81, 29.07], [-5.51, 2.91, 38.09], [-3.46, 4.69, 38.09], [-2.94, 2.02, 38.09], [-6.17, 5.75, 38.19], [-4.54, 6.06, 35.89], [-6.7, 4.18, 35.89], [-7.25, 7.0, 35.89], [-3.96, 3.21, 35.83], [-5.58, 2.9, 33.56], [-3.42, 4.76, 33.56], [-2.89, 1.96, 33.56], [-6.16, 5.75, 33.56], [-4.47, 6.02, 31.29], [-6.75, 4.18, 31.3], [-5.09, -4.37, 31.29], [-3.97, 3.23, 31.25], [-5.67, 2.84, 29.08], [-3.65, 4.8, 28.63], [-2.88, 1.99, 28.99], [-6.17, 5.79, 29.25], [-4.41, -2.81, 38.09], [-2.35, -1.03, 38.09], [-4.04, 7.74, 38.09], [-5.07, 0.03, 38.19], [-3.44, 0.34, 35.89], [-5.6, -1.53, 35.89], [-6.15, 1.28, 35.89], [-5.06, 8.93, 35.83], [-4.48, -2.82, 33.56], [-2.32, -0.96, 33.56], [-3.99, 7.68, 33.56], [-5.06, 0.03, 33.56], [-3.46, 0.42, 31.3], [-5.53, -1.55, 31.31], [-6.16, 1.25, 31.25], [-5.09, 8.89, 31.31], [-4.39, -2.74, 28.69], [-2.32, -0.86, 29.27], [-3.97, 7.67, 29.14], [-5.02, -0.0, 29.08]], "largest_force_eV_per_A": 0.05}, "run_times": ["structure search with the learned potential PET-MAD and D3 (185 atoms): 252 s on 16 vCPUs (AMD EPYC).", "r²SCAN+rVV10 potentials and edges of a bulk crystal in our DFT code (5 atoms): 5 s on 16 vCPUs (AMD EPYC).", "HSE06 band edges of a bulk crystal in our DFT code (5 atoms): 12 s on 16 vCPUs (AMD EPYC).", "r²SCAN+rVV10 relaxation of a slab in our DFT code, 3 runs (80 to 185 atoms): 71 to 634 s each on 16 vCPUs (AMD EPYC, Intel Xeon).", "r²SCAN+rVV10 single point of a slab in our DFT code (185 atoms): 382 s on 60 vCPUs (AMD EPYC).", "r²SCAN+rVV10 single point of a slab in our DFT code, 2 runs (80 to 105 atoms): 129 to 250 s each on 16 vCPUs (AMD EPYC, Intel Xeon)."]}